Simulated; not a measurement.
{"series": "The slip by 1/2[1 -1 0] on (1 1 1) in fluorite-type NiSi2, by normal strain", "what_changes": "the normal strain", "about": "These values are gathered from the members' own records, and the series may have further members that aren't given here. A pair of members is compared in the methods that have both. The methods disagree on it if two put it in opposite orders, each by more than any stated margin, and it's otherwise too close to tell if one is within that margin. Signs are counted likewise. A percentage is null where the mean size is within the margin. Agreement between methods doesn't show that they're right.", "quantities": [{"quantity": "the highest energy on the straight path, in mJ/m²", "methods_and_checks": [{"for": ["−3% of normal strain", "+3% of normal strain"], "about": "r²SCAN relaxed a member in the DFT code, with plane waves and PAW, and any other functional is a single point on that structure, scaled to its own volume but for HSE06 and TASK. The strain lies along the normal, with the plane's lattice held. Every functional's energy is at r²SCAN's constant normal stress, and counts the work done against that, which is most of the strain's effect, so their agreement on it says little. The energy of slip hasn't been checked against measurements. The effect of strain or of carriers hasn't been checked against measurements."}, {"for": ["none"], "about": "r²SCAN relaxed a member in the DFT code, with plane waves and PAW, and any other functional is a single point on that structure, scaled to its own volume but for HSE06 and TASK. The energy of slip hasn't been checked against measurements."}], "members": [{"member": "−3% of normal strain", "r2SCAN": 1456.0, "PBEsol": 1483.0, "RPBE": 1309.0, "LDA": 1504.0}, {"member": "none", "note": "The free path has a cusp or a jump between two of its points, so its true top may lie between them.", "r2SCAN": 1023.0, "PBEsol": 1105.0, "RPBE": 933.0, "LDA": 1106.0}, {"member": "+3% of normal strain", "note": "The free path has a cusp or a jump between two of its points, so its true top may lie between them.", "r2SCAN": 647.0, "PBEsol": 677.0, "RPBE": 542.0, "LDA": 682.0}], "agreement": {"margin": 5.0, "all methods": {"on_each_member's_sign": {"agree": 3, "disagree": 0}, "on_each_pair's_order": {"agree": 3, "disagree": 0}}, "PBEsol against r2SCAN": {"on_each_member's_sign": {"agree": 3, "disagree": 0}, "on_each_pair's_order": {"agree": 3, "disagree": 0}, "mean_difference": 46.3, "mean_absolute_difference_as_percent_of_the_mean_size": 4.4, "mean_absolute_difference_in_changes_between_members_as_percent_of_their_mean_size": 6.8}, "RPBE against r2SCAN": {"on_each_member's_sign": {"agree": 3, "disagree": 0}, "on_each_pair's_order": {"agree": 3, "disagree": 0}, "mean_difference": -114.0, "mean_absolute_difference_as_percent_of_the_mean_size": 10.9, "mean_absolute_difference_in_changes_between_members_as_percent_of_their_mean_size": 7.0}, "LDA against r2SCAN": {"on_each_member's_sign": {"agree": 3, "disagree": 0}, "on_each_pair's_order": {"agree": 3, "disagree": 0}, "mean_difference": 55.3, "mean_absolute_difference_as_percent_of_the_mean_size": 5.3, "mean_absolute_difference_in_changes_between_members_as_percent_of_their_mean_size": 5.9}}}, {"quantity": "the highest energy on the path that relaxes sideways, in mJ/m²", "methods_and_checks": [{"for": ["−3% of normal strain", "+3% of normal strain"], "about": "r²SCAN relaxed a member in the DFT code, with plane waves and PAW, and any other functional is a single point on that structure, scaled to its own volume but for HSE06 and TASK. The strain lies along the normal, with the plane's lattice held. Every functional's energy is at r²SCAN's constant normal stress, and counts the work done against that, which is most of the strain's effect, so their agreement on it says little. The energy of slip hasn't been checked against measurements. The effect of strain or of carriers hasn't been checked against measurements."}, {"for": ["none"], "about": "r²SCAN relaxed a member in the DFT code, with plane waves and PAW, and any other functional is a single point on that structure, scaled to its own volume but for HSE06 and TASK. The energy of slip hasn't been checked against measurements."}], "members": [{"member": "−3% of normal strain", "r2SCAN": 1092.0, "PBEsol": 1202.0, "RPBE": 1026.0, "LDA": 1204.0}, {"member": "none", "note": "The free path has a cusp or a jump between two of its points, so its true top may lie between them.", "r2SCAN": 714.0, "PBEsol": 793.0, "RPBE": 654.0, "LDA": 792.0}, {"member": "+3% of normal strain", "note": "The free path has a cusp or a jump between two of its points, so its true top may lie between them.", "r2SCAN": 437.0, "PBEsol": 530.0, "RPBE": 384.0, "LDA": 522.0}], "agreement": {"margin": 5.0, "all methods": {"on_each_member's_sign": {"agree": 3, "disagree": 0}, "on_each_pair's_order": {"agree": 3, "disagree": 0}}, "PBEsol against r2SCAN": {"on_each_member's_sign": {"agree": 3, "disagree": 0}, "on_each_pair's_order": {"agree": 3, "disagree": 0}, "mean_difference": 94.0, "mean_absolute_difference_as_percent_of_the_mean_size": 12.6, "mean_absolute_difference_in_changes_between_members_as_percent_of_their_mean_size": 4.7}, "RPBE against r2SCAN": {"on_each_member's_sign": {"agree": 3, "disagree": 0}, "on_each_pair's_order": {"agree": 3, "disagree": 0}, "mean_difference": -59.7, "mean_absolute_difference_as_percent_of_the_mean_size": 8.0, "mean_absolute_difference_in_changes_between_members_as_percent_of_their_mean_size": 2.0}, "LDA against r2SCAN": {"on_each_member's_sign": {"agree": 3, "disagree": 0}, "on_each_pair's_order": {"agree": 3, "disagree": 0}, "mean_difference": 91.7, "mean_absolute_difference_as_percent_of_the_mean_size": 12.3, "mean_absolute_difference_in_changes_between_members_as_percent_of_their_mean_size": 5.2}}}]}